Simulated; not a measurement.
{"solid": "V3O5", "about": "A crystal that was calculated as a possible film or rival in conductors' atomic layer deposition. It may be unstable, or no solid at these temperatures. It was relaxed from 2 structures of databases, of which the lowest goes on, with no shaking. No other forms were searched, so this needn't be the lowest or the usual one.", "method": "Plane-wave PAW DFT, with no Hubbard U or spin–orbit coupling. rev-vdW-DF2 made the structures, and the other functionals are single points on those. Each energy had a search for lower electronic states, and is extrapolated to no smearing. optB88-vdW is close kin to rev-vdW-DF2, so their agreement shows little, and RPBE has no dispersion, which leaves layered and molecular crystals strained or unbound. Every functional's thermal terms come from rev-vdW-DF2's harmonic phonons (by phonopy), at a fixed volume, with no electronic, magnetic or configurational entropy. Melting, sublimation and other changes of phase are ignored.", "lab_check": "This sort of solid hasn't been checked against measurements here.", "formation_in_eV_an_atom": {"from": "solid V and O₂ as an ideal gas at 1 bar", "static_energy": {"rev-vdW-DF2": -2.476, "r²SCAN+rVV10": -2.733, "optB88-vdW": -2.582, "RPBE": -2.154}, "agreement_on_that": "The methods agree on the sign, and range over 0.58 eV an atom, or 23% of their mean.", "enthalpy_at_298_K": {"rev-vdW-DF2": -2.468, "r²SCAN+rVV10": -2.725, "optB88-vdW": -2.574, "RPBE": -2.146}, "free_energy_at_200_°C": {"rev-vdW-DF2": -2.182, "r²SCAN+rVV10": -2.438, "optB88-vdW": -2.287, "RPBE": -1.859}, "free_energy_at_300_°C": {"rev-vdW-DF2": -2.123, "r²SCAN+rVV10": -2.379, "optB88-vdW": -2.228, "RPBE": -1.8}, "free_energy_at_400_°C": {"rev-vdW-DF2": -2.064, "r²SCAN+rVV10": -2.321, "optB88-vdW": -2.17, "RPBE": -1.742}}, "in_rev-vdW-DF2": {"space_group": "C2/c (15)", "begun_in": "P2_1/c", "volume_in_Å³_an_atom": 10.13, "shortest_distances_in_Å": {"O–O": 2.6, "O–V": 1.839, "V–V": 2.775}, "structure": {"cell": {"a_Å": 9.85, "b_Å": 4.96, "c_Å": 7.037, "alpha": 90.0, "beta": 109.455, "gamma": 90.0}, "fractional_positions": "V 0.6211 0.2559 0.3401; V 0.3789 0.7559 0.1599; V 0.3789 0.7441 0.6599; V 0.6211 0.2441 0.8401; V 0.2500 0.2500 0.7500; V 0.7500 0.7500 0.7500; V 0.7500 0.7500 0.2500; V 0.2500 0.2500 0.2500; V 0.1212 0.7559 0.8402; V 0.8788 0.2559 0.6598; V 0.8788 0.2441 0.1598; V 0.1212 0.7441 0.3402; O 0.9426 0.5991 0.7811; O 0.0574 0.0991 0.7189; O 0.0574 0.4009 0.2189; O 0.9426 0.9009 0.2811; O 0.3326 0.9082 0.8876; O 0.6674 0.4082 0.6124; O 0.6674 0.0918 0.1124; O 0.3326 0.5918 0.3876; O 0.4426 0.0991 0.2812; O 0.5574 0.5991 0.2188; O 0.5574 0.9009 0.7188; O 0.4426 0.4009 0.7812; O 0.2500 0.4442 0.0000; O 0.7500 0.9442 0.5000; O 0.7500 0.5558 0.0000; O 0.2500 0.0558 0.5000; O 0.8326 0.4082 0.3876; O 0.1674 0.9082 0.1124; O 0.1674 0.5918 0.6124; O 0.8326 0.0918 0.8876"}, "other_forms": [{"space_group": "C2/c (15)", "higher_by_eV_an_atom": 0.0}], "phonons": {"atoms_in_the_supercell": 64, "highest_in_cm⁻¹_with_no_LO–TO_splitting": 590, "zero_point_energy_in_eV_an_atom": 0.066, "entropy_at_298_K_in_J/K_a_mole_of_formula_units": 137.5}}, "moments_in_μB": {"rev-vdW-DF2": {"largest_on_an_atom": 1.67, "net_a_formula_unit": 5.0}, "r²SCAN+rVV10": {"largest_on_an_atom": 1.69, "net_a_formula_unit": 5.0}, "optB88-vdW": {"largest_on_an_atom": 1.67, "net_a_formula_unit": 5.0}, "RPBE": {"largest_on_an_atom": 1.69, "net_a_formula_unit": 5.0}}, "doubts": ["Only collinear magnetic orders that fit this cell were searched. Without a U these functionals describe such a salt's open d shells poorly."], "run_times": ["rev-vdW-DF2 relaxation of a crystal, 2 runs (16 to 32 atoms): 21 to 25 s each on 16 vCPUs (AMD EPYC, Intel Xeon).", "rev-vdW-DF2 single point, with a search for lower electronic states, 2 runs (16 to 32 atoms): 128 to 154 s each on 16 vCPUs (Intel Xeon).", "r²SCAN+rVV10 single point, with a search for lower electronic states (32 atoms): 224 s on 16 vCPUs (Intel Xeon).", "optB88-vdW single point, with a search for lower electronic states (32 atoms): 138 s on 16 vCPUs (Intel Xeon).", "RPBE single point, with a search for lower electronic states (32 atoms): 39 s on 16 vCPUs (AMD EPYC).", "rev-vdW-DF2 forces for phonopy's finite displacements, in the DFT code (64 atoms): 754 s on 16 vCPUs (Intel Xeon)."]}